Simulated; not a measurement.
{"formula": "Ba2Mn3Bi2O2", "space_group": "I4/mmm", "property": "magnetic ground state among collinear orders", "method": {"name": "r²SCAN", "program": "dft", "known_error": "On metals of V to Ni other than oxides and halides in our tests, it told rightly whether a magnet has a net moment or is an antiferromagnet in 82 of 96, made strong magnets' net moments 14% too large on average, and gave moments to 13 of 22 that have no magnetic order. Its competing phases and elements may have used any of our builds. Put on one zero, their energies agreed within 0.13 meV per atom in nine of ten, but about one magnetic run in fifty ended in another state."}, "notes": ["The moments are spins alone, and a site's is that within a sphere whose radius is about 0.4 of its atom's shortest bond.", "A label such as Mn1 counts that element's sites, in the structure's order.", "The values with spin–orbit coupling rest on a further run, with no atom moved and the spins started along c. All the others leave it out.", "Plain r²SCAN's moments in the antiferromagnetic metals that we tested were about right where the measured ones are large, but 1 to 2 μB too high where those are about 2 μB or less. Plain r²SCAN also gives moments, small or large, to many metals that have no magnetic order.", "r²SCAN's large moments on Mn made several metals' volumes over 5% too large in our tests."], "caution": "Some of these results are doubtful; see the notes after them.", "structure": {"cell": {"a": 4.379, "c": 21.411}, "sites": [["Ba", "4e", 0, 0, 0.42], ["Mn", "2a", 0, 0, 0], ["Mn", "4d", 0, 0.5, 0.25], ["Bi", "4e", 0, 0, 0.1678], ["O", "4c", 0, 0.5, 0]], "relaxed_in": "r²SCAN", "starting_structure": "a guess, made by putting other elements into a known structure and scaling its cell"}, "values": {"magnetic_order": "antiferromagnetic", "kind_of_order_is_decided_in_this_method": true, "net_moment_μB_per_formula_unit": 0.0, "site_moments_μB": {"Mn1": [4.13, -4.13], "Mn2": [4.2, -4.2], "O": [0.08, -0.08]}, "with_spin_orbit": {"sizes_of_spin_moments_μB": {"Mn": 4.17}}, "without_it_on_the_same_k_points": {"sizes_of_spin_moments_μB": {"Mn": 4.18}}, "list_of_orders": [{"order": "the ground state's order (spins opposed in all of the Mn2–Mn2 pairs at 3.11 Å, none of the Mn1–Mn1 pairs at 4.39 Å and half of the Mn1–Mn2 pairs at 5.83 Å)", "energy_meV_per_magnetic_atom": -214}, {"order": "spins opposed in half of the Mn2–Mn2 pairs at 3.11 Å, all of the Mn1–Mn1 pairs at 4.39 Å and half of the Mn1–Mn2 pairs at 5.83 Å", "energy_meV_per_magnetic_atom": -172}, {"order": "spins opposed in half of the Mn2–Mn2 pairs at 3.11 Å, half of the Mn1–Mn1 pairs at 4.39 Å and 3/4 of the Mn1–Mn2 pairs at 5.83 Å", "energy_meV_per_magnetic_atom": -152}, {"order": "parallel spins", "energy_meV_per_magnetic_atom": 0}]}, "ground_state": {"method": "r²SCAN", "program": "dft", "energy_above_hull_meV_per_atom": 34}, "notes_on_the_results": {"notes": ["By their coarse meshes of k-points, the list's energies can be several meV off.", "Spins are opposed in all of the Mn2–Mn2 pairs at 3.10 Å and in none of the Mn1–Mn1 pairs at 4.38 Å. The spins form alternating (100) layers, 2.2 Å apart. The pairs that O bridges at over 140° are Mn–O–Mn at 4.38 Å (180°), all parallel.", "This is the lowest state found from seven collinear starts. The list's distances and energies, per Mn, are from rougher runs with fewer k-points, on the structure relaxed from parallel spins. With the two compared states relaxed and with the full k-points, this state lies 222 meV per Mn below parallel spins. The list leaves out further states, from −142 up.", "The ground state's bands, in r²SCAN, touch or overlap only slightly, and that functional can close a real gap."]}}